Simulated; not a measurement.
{"formula": "V9S8", "space_group": "P1", "property": "orbital make-up of the electronic states", "method": {"name": "r²SCAN, with Löwdin's projections of the states", "program": "our DFT code", "known_error": "In our tests on 61 crystals, our DFT code and VASP agreed within 0.05 eV on a centre and 1 point on a share nine times in ten, but another choice of orbitals often changes a share by 10 to 60% of itself, and typically moves a centre by 0.1 eV, or by 0.3 for an early metal's d and 0.7 for a metal's p."}, "notes": ["Our DFT code projects the states on free atoms' orbitals, made orthogonal by Löwdin's method, and our own script averages over energy, so counts and shares are approximate.", "A shell's centre is the mean energy of the middle 80% of its filled states, over all its element's atoms, and its marks are the means around their 10% and 90% points. Its count includes its share of the bonds, so a formally empty shell has one too.", "Energies are from the valence-band top, and states are counted down to −17 eV. A shell may have gaps between its marks, so its centre is a mean and needn't be a level. Weight in a distant band can pull a mark far out, and the centre too.", "The shares of the highest filled and the lowest empty state are means over any states that are degenerate with them. Those within 0.3 eV can differ, since a flatter band nearby can outweigh that state.", "The rest of the states lies in shells that aren't named, such as most elements' outer s, or in no orbital, as between the atoms. Most metals' empty p shells aren't projected on, so their neighbours' counts and shares take in part of that weight.", "The remaining notes are on the crystal's structure and ground state.", "r²SCAN can choose the wrong magnetic order, or give one to a crystal that really has none."], "caution": "The crystal's structure or ground state is in some doubt; see the notes after the results.", "values": {"filled_shells": {"V 3d": {"electrons_per_atom": 3.9, "centre_eV": -2.1, "lower_mark_eV": -5.5, "upper_mark_eV": -0.5}, "S 3p": {"electrons_per_atom": 4.7, "centre_eV": -4.68, "lower_mark_eV": -6.4, "upper_mark_eV": -2.6}}, "shares_within_0.3_eV_of_the_valence_band_top_percent": {"V 3d": 82, "S 3p": 14, "the rest": 3}, "shares_within_0.3_eV_of_the_conduction_band_bottom_percent": {"V 3d": 86, "S 3p": 10, "the rest": 4}, "shares_of_the_highest_filled_state_percent": {"V 3d": 80, "S 3p": 17, "the rest": 3}, "shares_of_the_lowest_empty_state_percent": {"V 3d": 87, "S 3p": 9, "the rest": 5}}, "structure": {"cell": {"a": 6.947, "b": 6.458, "c": 6.728, "alpha": 88.11, "beta": 75.08, "gamma": 74.64}, "sites": [["V", "1a", 0, 0, 0], ["V", "1a", 0.0207, 0.6433, 0.2393], ["V", "1a", 0.1453, 0.8147, 0.6089], ["V", "1a", 0.1752, 0.4517, 0.8481], ["V", "1a", 0.3626, 0.7282, 0.9238], ["V", "1a", 0.4865, 1.038, 0.0081], ["V", "1a", 0.5304, 0.6465, 0.2426], ["V", "1a", 0.6465, 0.819, 0.6034], ["V", "1a", 0.8101, 0.7211, 0.9191], ["S", "1a", 0.203, 0.9343, 0.2609], ["S", "1a", 0.3031, 0.0691, 0.7361], ["S", "1a", 0.3632, 0.4104, 0.1227], ["S", "1a", 0.4692, 0.5412, 0.5938], ["S", "1a", 0.6993, 0.9294, 0.2544], ["S", "1a", 0.7927, 0.0637, 0.744], ["S", "1a", 0.8723, 0.3952, 0.1158], ["S", "1a", 0.9733, 0.5381, 0.5865]], "relaxed_in": "r²SCAN", "starting_structure": "a guess, made by putting other elements into another crystal's structure, and relaxing or resizing it with learned potentials"}, "ground_state": {"method": "r²SCAN", "program": "our DFT code", "energy_above_hull_meV_per_atom": 139, "magnetic_order": "antiferromagnetic"}, "notes_on_the_results": {"notes": ["The remaining notes are on the crystal's structure and ground state.", "The crystal's relaxation moved far from the starting structure.", "Calculated moments can open a gap as narrow as this crystal's in one that is really a metal, as r²SCAN's do in TaSe₂, though a real gap may also be wider."]}, "run_times": {"this_property": ["Our DFT code, r²SCAN single point with density of states (34 atoms, 75 k-points, 405-point k-mesh for the density of states, spin-polarised): 14 min on 16 vCPUs (AMD EPYC)."]}}